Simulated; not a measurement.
{"property": "how strain changes a point defect's energies", "host": "polar Hf0.5Zr0.5O2 with its cations ordered", "formula": "HfZrO4", "defect": "Al on a site of Zr paired with La on a site of Zr", "symbol": "Al_Zr–La_Zr", "method": "Plane-wave PAW DFT, in a supercell of 144 sites with one k-point away from Γ, Gaussian smearing of 0.01 eV and no symmetry, at 0 K and without vibrations, dispersion or spin–orbit coupling. Each charge starts from its own lowest site, structure and spin, which a search of many sites, rebonded shapes and random moves had found in r²SCAN and HSE06, without strain and with an older build. HSE06 relaxed the atoms to 0.005 eV/Å without strain, and to 0.01 at each strain of the series. DD-r²SCAN and r²SCAN each moved the atoms again, without strain. Each method has its own lattice and elastic constants, and its cutoff's middle is 510 eV in HSE06, 570 eV in DD-r²SCAN and 570 eV in r²SCAN. DD-r²SCAN is a dielectric-dependent global hybrid on r²SCAN, whose 20.5% of exact exchange is the inverse of r²SCAN's optical permittivity. Each relaxed cell was searched for lower electronic states. A strained one starts from the unstrained structure and magnetic order, so another form may come lower under strain. Dipoles come from the stress less the perfect supercell's, averaged over the defect's own symmetry. Charged formation energies have Kumagai and Oba's correction, with r²SCAN's static permittivity and its slope in the strain. Their dipoles take the band edge's own slope, in place of the program's estimated offset.", "known_error": "Against measurements, and as a share of their mean size, HSE06 missed the volumes of 12 dopants in Si, Ge, GaAs and diamond by 20% on average, the pressure shifts of 16 levels in Si, Ge, GaAs and InP by 19%, and the traceless dipoles of 6 defects in Si and diamond by 26%, with every clear sign right. Most of those levels' shifts are largely the band's own. No other host was checked, and so no oxide or nitride.", "definitions": "Strain and stress are positive in tension. The conventional cell's a lies along x and its b in the plane of x and y, and tensors are listed as xx, yy, zz, yz, xz and xy. The elastic dipole is minus the formation energy's slope in the strain, with the atoms' chemical potentials fixed. The relaxation volume is that energy's slope in the pressure, where 1 Å³ is 6.24 meV/GPa. It's the crystal's change of volume at a fixed number of sites. An atom's listed neighbours are only its nearest, and may leave out bonds that are over about a tenth longer. A charged defect's values depend on where its electrons go, and have the Fermi level tied to the valence band's top unless they name the conduction band. Where a strain splits either edge, dipoles and slopes take its mean, while the series takes the highest valence state and the lowest conduction one. Under biaxial strain the crystal is a film on the named plane with a free face, and under uniaxial stress a bar along the named direction with free sides, both by linear elasticity. The values hold only for the printed form and its copies under the host's symmetry. Any form on an unlike site or along an unlike bond wasn't strained, though it can lie close in energy and have slopes of the other sign.", "notes": ["By the search it can also take the charge 0, at which it wasn't strained."], "host_crystal": {"space_group": "Pc", "a_b_c_Å": {"HSE06": [5.256, 5.046, 5.072], "DD-r²SCAN": [5.242, 5.034, 5.059], "r²SCAN": [5.265, 5.051, 5.078]}, "β_in_HSE06_degrees": 90.2, "volume_per_atom_Å3": {"HSE06": 11.21, "DD-r²SCAN": 11.13, "r²SCAN": 11.25}, "bulk_modulus_GPa": {"HSE06": 215, "DD-r²SCAN": 227, "r²SCAN": 214}, "elastic_constants_in_HSE06_GPa": {"C11": 370, "C12": 141, "C13": 105, "C22": 415, "C23": 132, "C25": 3, "C33": 406, "C35": 3, "C44": 95, "C46": -2, "C55": 88, "C66": 130}, "band_gap_eV": {"HSE06": 5.63, "DD-r²SCAN": 6.36, "r²SCAN": 4.47}, "gap_under_pressure_meV_per_GPa": {"HSE06": 10.9, "DD-r²SCAN": 13.5, "r²SCAN": 13.0}, "dipole_to_add_per_unit_charge_for_the_conduction_band_in_HSE06_eV": [-0.3, 3.6, 4.3, 0.0, 0.6, 0.0]}, "states": [{"charge": -2, "net_spin_μB": 0, "structure_in_HSE06": {"point_group_within_0.1_Å": "1", "in_words": "One Al has 4 O at 1.83 to 1.91 Å and 1 O at 2.14 Å, and lies 0.39 Å from a site of Zr, which in the perfect crystal has 7 neighbours at a mean 2.16 Å. One La has 7 O at 2.30 to 2.50 Å and 1 O at 2.94 Å, and lies 0.21 Å from a site of Zr, which in the perfect crystal has 7 neighbours at a mean 2.16 Å. The host's other largest moves are O by 0.49 Å and O by 0.49 Å.", "nearest_atoms_Å": ["Al 1.24 1.15 0.15", "La -1.24 -1.14 -0.15", "O 0.63 0.27 1.63", "O -0.23 0.78 -0.91", "O 2.10 -0.26 -0.76", "O 2.56 2.22 1.00", "O 0.06 2.68 1.05", "O 0.12 -2.43 1.21", "O -3.28 -0.25 -0.94", "O -2.00 -0.25 1.92", "O 0.33 -2.42 -1.49", "O -2.52 -2.76 -1.49", "O -2.67 -2.69 1.18", "O -0.01 3.13 -1.63"]}, "Bader_charges_and_volumes_in_HSE06": "Al +2.58 e and 3.7 Å³; La +2.18 e and 16.2 Å³; the perfect host's Hf +2.78 e and 9.7 Å³; the perfect host's O -1.38 e and 11.9 Å³; the perfect host's Zr +2.74 e and 9.8 Å³", "elastic_dipole_eV": {"HSE06": [7.4, 16.4, 15.3, -7.6, -4.2, -3.2], "DD-r²SCAN": [7.4, 16.5, 15.4, -7.6, -4.5, -3.4], "r²SCAN": [6.6, 15.4, 14.8, -7.2, -4.2, -3.1]}, "relaxation_volume_Å3": {"HSE06": 9.4, "DD-r²SCAN": 9.1, "r²SCAN": 9.0}, "relaxation_volume_with_the_Fermi_level_at_the_conduction_band_Å3": {"HSE06": 6.0, "DD-r²SCAN": 4.8, "r²SCAN": 4.8}, "slopes_of_the_formation_energy": {"meV_per_%_of_biaxial_strain": {"(0 0 1)": {"HSE06": -149, "DD-r²SCAN": -146, "r²SCAN": -132}}, "meV_per_%_of_strain_under_uniaxial_stress": {"[1 0 0]": {"HSE06": -1, "DD-r²SCAN": 4, "r²SCAN": 6}}}}], "agreement_of_the_methods": "Each of the defect's volumes and slopes has 3 methods. Of the 3 that aren't close to zero, they agree on every sign, and their range is a median 12% of the largest size.", "series_in_HSE06": {"hydrostatic_pressure": {"volume_change_%": [-1.5, 0.0, 1.5], "pressure_GPa": [3.38, 0.0, -3.06], "band_gap_eV": [5.668, 5.627, 5.598], "charge_-2": {"change_in_formation_energy_meV": [190, 0, -192], "mean_distance_from_Al_to_its_4_nearest_O_Å": [1.862, 1.865, 1.868], "mean_distance_from_La_to_its_7_nearest_O_Å": [2.381, 2.39, 2.4]}}, "biaxial_strain_on_(0 0 1)": {"strain_%": [-2.0, -1.0, 0.0, 1.0, 2.0], "stress_GPa": [-10.21, -4.89, 0.0, 4.36, 8.01], "volume_change_per_unit_strain": 1.42, "band_gap_eV": [5.648, 5.638, 5.627, 5.625, 5.643], "rise_of_the_valence_top_beyond_its_mean_slope_meV": [0, -1, 0, -4, -19], "charge_-2": {"change_in_formation_energy_meV": [224, 136, 0, -161, -331], "mean_distance_from_Al_to_its_4_nearest_O_Å": [1.86, 1.863, 1.865, 1.865, 1.858], "mean_distance_from_La_to_its_7_nearest_O_Å": [2.376, 2.382, 2.39, 2.4, 2.411]}}, "uniaxial_stress_along_[1 0 0]": {"strain_%": [-1.0, 0.0, 1.0], "stress_GPa": [-3.24, 0.0, 2.98], "volume_change_per_unit_strain": 0.55, "band_gap_eV": [5.607, 5.627, 5.648], "charge_-2": {"change_in_formation_energy_meV": [-2, 0, -9], "mean_distance_from_Al_to_its_4_nearest_O_Å": [1.865, 1.865, 1.866], "mean_distance_from_La_to_its_7_nearest_O_Å": [2.388, 2.39, 2.392]}}}, "run_times": ["HSE06 relaxation and search for lower states of the perfect supercell, in the DFT code (144 atoms): 38 s on one H100.", "HSE06 relaxation and search for lower states, in the DFT code (144 atoms): 42 s on one H100.", "HSE06 relaxations and searches for lower states under strain of the perfect supercell, in the DFT code, 2 runs (144 atoms): 71 to 140 s each on one H200.", "HSE06 relaxations and searches for lower states under strain of the perfect supercell, in the DFT code (144 atoms): 72 s on one H100.", "HSE06 relaxations and searches for lower states under strain, in the DFT code (144 atoms): 265 s on one H100.", "DD-r²SCAN relaxation and search for lower states of the perfect supercell, in the DFT code (144 atoms): 51 s on one H100.", "DD-r²SCAN relaxation and search for lower states, in the DFT code (144 atoms): 52 s on one H100.", "r²SCAN relaxation and search for lower states of the perfect supercell, in the DFT code (144 atoms): 185 s on 8 vCPUs (AMD EPYC).", "r²SCAN relaxation and search for lower states, in the DFT code (144 atoms): 403 s on 8 vCPUs (AMD EPYC 9755)."]}